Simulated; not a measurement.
{"formula": "Ba10N5ICl4", "space_group": "R-3m", "property": "Bader charges", "method": {"name": "r²SCAN+rVV10, with Bader's analysis of the density", "program": "our DFT code", "known_error": "In our tests on over 100 crystals, our DFT code's and VASP's mean charges of an element differed by 0.01 e in the median, and by about 0.3 e at most, in perchlorates, where our DFT code's match a calculation with all the electrons."}, "notes": ["A Bader charge is not an oxidation state: in a salt it's usually smaller, and in an alloy it also counts how the atoms share the space.", "Our own script averages the atoms' charges, and gives any maximum of the density on a bond between two like atoms of a non-metal or metalloid to those atoms.", "The values leave out spin–orbit coupling.", "The remaining notes are on the crystal's structure and ground state.", "The gap in r²SCAN+rVV10 is typically 20 to 30% too narrow, by our tests."], "structure": {"cell": {"a": 4.097, "c": 115.808}, "sites": [["Ba", "6c", 0, 0, 0.0526], ["Ba", "6c", 0, 0, 0.1431], ["Ba", "6c", 0, 0, 0.2554], ["Ba", "6c", 0, 0, 0.346], ["Ba", "6c", 0, 0, 0.4511], ["N", "3a", 0, 0, 0], ["N", "6c", 0, 0, 0.2029], ["N", "6c", 0, 0, 0.3986], ["I", "3b", 0, 0, 0.5], ["Cl", "6c", 0, 0, 0.0978], ["Cl", "6c", 0, 0, 0.3007]], "relaxed_in": "r²SCAN+rVV10", "starting_structure": "a guess, made by putting other elements into another crystal's structure, and relaxing or resizing it with learned potentials"}, "values": {"mean_charges_e": {"Ba": 1.35, "N": -1.86, "I": -0.79, "Cl": -0.85}, "mean_basin_volumes_Å3": {"Ba": 27.5, "N": 21.6, "I": 45.0, "Cl": 33.2}}, "ground_state": {"method": "r²SCAN+rVV10", "program": "our DFT code", "energy_above_hull_meV_per_atom": 1, "magnetic_order": "none"}, "run_times": {"this_property": ["Our DFT code, r²SCAN+rVV10 single point with Bader charges (20 atoms, 100 k-points): 22 s on 16 vCPUs (Intel Xeon)."]}}